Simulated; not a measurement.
{"material": "Fd-3m MgAl₂O₄(111) on P6₃/mmc MoSe₂(0001)", "family": "junctions of semiconductors and insulators", "design": {"substrate": "MoSe2", "film": "MgAl2O4", "fit": 1}, "method": "One abrupt interface between two stoichiometric slabs in vacuum, at 0 K, with the film strained to the substrate. Indices are on the axes of each space group's standard setting. Each crystal was relaxed beforehand in r²SCAN+rVV10 in VASP. The learned potential PET-MAD ranked its faces and endings, and with D3 chose the arrangement, and but for magnetic metals and some other magnets set the film's thinning and inner displacements and each slab's far face, which DFT holds as they are. r²SCAN+rVV10 in our DFT code (PAW, 480 eV, dipole correction) relaxed up to 6 Å on each side of the interface, and the same atoms of each slab alone, for up to three pairs of endings. The values are those of the pair with the highest work of separation less the cost of its two cuts, which is the potential's less what the bare slabs gain in DFT. Band edges are those of the unstrained bulk crystals in HSE06, plus any spin–orbit shift from r²SCAN in VASP, lined up by the atoms' potentials in each slab's middle, and followed to the interface along any field there.", "check_against_measurements": {"summary": "The valence offsets were compared with published measurements on 103 pairs, whatever face was measured, and the conduction offsets on 40, many of them derived from measured gaps. They were 0.91 and 0.93 eV off (root mean square). Half of the valence offsets were within 0.38 eV, but 19 missed by over 1 eV, and the worst by 3.9 eV. Sorted afterwards, those with a face that is said to be made neutral by a partly filled plane, or with a warning of a field, did no better than predicting no change, and those with a gap of over 6 eV were about 1.2 eV off. The work and the dipole are unchecked. About a fifth of the library was added after this comparison: most of its magnets, ordered alloys and semimetals, every crystal of over 24 atoms, and those with Pr, Nd or a noble gas.", "properties": {"valence offset": {"bar": "missed, with a mean error in a change of 0.92 eV, against a bar of 0.35 and 1.76 for predicting no change", "least_change_taken_as_resolved": "0.95 eV"}, "conduction offset": {"bar": "missed, with a mean error in a change of 0.70 eV, against a bar of 0.35 and 1.42 for predicting no change", "least_change_taken_as_resolved": "0.95 eV"}}}, "known_limit": "Our DFT code often warns that a k-mesh, which is shifted off Γ, lacks the crystal's symmetry. For 107 bulk crystals with that warning, the HSE06 gaps were within 0.1 eV of VASP's. Its effect on the slabs is untested.", "warnings": ["Nothing tests how far the two crystals would react in time, or whether this interface could be grown. Other faces, endings or oxygen contents can give very different values."], "caution": "Some of these results are doubtful; see the notes after them.", "substrate": {"formula": "MoSe2", "space_group": "P6_3/mmc", "lattice_lengths_A": [3.31, 3.31, 13.126], "face": "(0001)", "cells_in_the_ending": 1, "outer_planes_before_relaxing": "Se, Mo at 1.7 Å", "on_the_relaxed_bare_face": "each element's outermost atom lies at a depth of 0.0 Å for Se and 1.7 Å for Mo", "hse06_gap_eV": 1.4, "r2scan_rvv10_gap_without_spin_orbit_coupling_eV": 1.0, "spin_orbit_coupling_included": true, "bare_ionisation_energy_eV": 5.4, "bare_electron_affinity_eV": 4.0}, "film": {"formula": "MgAl2O4", "space_group": "Fd-3m", "lattice_lengths_A": [8.062, 8.062, 8.062], "face": "(111)", "cells_in_the_ending": 2, "outer_planes_before_relaxing": "Al, Mg₂ at 0.6 Å, O₈ at 1.3 Å, Al₆ at 2.3 Å", "on_the_relaxed_bare_face": "each element's outermost atom lies at a depth of 0.0 Å for Al, 0.3 Å for Mg and 0.6 Å for O", "note": "The lattice lengths are the unstrained crystal's, and the bare levels the strained film's.", "hse06_gap_eV": 7.27, "r2scan_rvv10_gap_without_spin_orbit_coupling_eV": 6.22, "spin_orbit_coupling_included": false, "bare_ionisation_energy_eV": 5.36, "bare_electron_affinity_eV": -1.91}, "fit": "2 cells of MgAl₂O₄(111) on 6 of MoSe₂(0001), with [1-10] along [1-100], in 56.9 Å² and 184 atoms; the film is strained by +0.6% and +0.6% in the plane and −0.2% along its normal", "values": {"valence_offset_eV": -0.49, "conduction_offset_eV": 5.38, "work_of_separation_J_per_m2": 0.76, "shortest_distance_across_A": 2.43, "interface_dipole_eV": -0.52, "alignment": "straddling (type I), with the lower conduction edge in MoSe₂ and the higher valence edge in MoSe₂"}, "standard_errors": {}, "definitions": {"valence_offset_eV": "The film's valence edge less the substrate's.", "conduction_offset_eV": "The film's conduction edge less the substrate's.", "work_of_separation_J_per_m2": "The energy to part the interface into two relaxed slabs, with the film still strained.", "shortest_distance_across_A": "The shortest distance between an atom of the substrate and one of the film.", "interface_dipole_eV": "How far joining raises the film's levels against the substrate's, from where a common vacuum level puts them."}, "search": ["the learned potential PET-MAD, with D3's dispersion, relaxed 32 placings, and has a work of separation of 0.97 J/m² for this one", "MoSe₂ ends, before relaxing and in one cell of its face, in Se, Mo at 1.7 Å", "MgAl₂O₄(111) is made neutral by a partly filled outer plane, and ends, before relaxing and in 2 cells of its face, in Al, Mg₂ at 0.6 Å, O₈ at 1.3 Å, Al₆ at 2.3 Å"], "other_endings": [], "bonding": "shortest distance across 2.43 Å (Al–Se, the film's atom first); contacts within 1.17 times their covalent radii and 0.7 Å of both atoms' shortest: Al–Se 1.8 per nm² at 2.43 Å, Mg–Se 3.5 per nm² at 2.75–2.79 Å", "structure": {"cell_A": [[0.0, 5.733, 0.0], [-9.93, 0.0, 0.0], [0.0, 0.0, 57.6]], "symbols": "Se Mo Se Se Mo Se Se Mo Se Se Mo Se Se Mo Se Se Mo Se Se Mo Se Se Mo Se Se Mo Se Se Mo Se Se Mo Se Se Mo Se Se Mo Se Se Mo Se Se Mo Se Se Mo Se Se Mo Se Se Mo Se Se Mo Se Se Mo Se Se Mo Se Se Mo Se Se Mo Se Se Mo Se Al Mg Mg O O O O O O O O Al Al Al Al Al Al O O O O O O O O Mg Mg Al Al Mg Mg O O O O O O O O Al Al Al Al Al Al O O O O O O O O Mg Mg Al Al Mg Mg O O O O O O O O Al Al Al Al Al Al O O O O O O O O Mg Mg Al Al Mg Mg O O O O O O O O Al Al Al Al Al Al O O O O O O O O Mg Mg Al", "substrate_atoms": 72, "positions_from_the_learned_potential_A": [[-4.96, 0.96, 7.07], [-6.62, 1.91, 8.73], [-4.96, 0.95, 10.38], [-6.62, 1.91, 13.66], [-4.96, 0.96, 15.32], [-6.62, 1.91, 16.98], [-4.96, 0.96, 20.22], [-6.62, 1.91, 21.88], [-4.96, 0.96, 23.54], [-6.64, 1.9, 26.83], [-5.0, 0.92, 28.47], [-6.65, 1.9, 30.09], [-6.62, 3.82, 7.07], [-8.27, 4.78, 8.73], [-6.62, 3.82, 10.38], [-8.27, 4.78, 13.66], [-6.62, 3.82, 15.32], [-8.27, 4.78, 16.98], [-6.62, 3.82, 20.22], [-8.27, 4.78, 21.88], [-6.62, 3.82, 23.54], [-8.28, 4.76, 26.81], [-6.63, 3.83, 28.47], [-8.28, 4.76, 30.15], [-1.65, 0.96, 7.07], [-3.31, 1.91, 8.73], [-1.65, 0.95, 10.38], [-3.31, 1.91, 13.66], [-1.66, 0.96, 15.32], [-3.31, 1.91, 16.98], [-1.66, 0.96, 20.22], [-3.31, 1.91, 21.88], [-1.66, 0.96, 23.54], [-3.32, 1.91, 26.84], [-1.62, 0.95, 28.48], [-3.32, 1.91, 30.06], [-3.31, 3.82, 7.07], [-4.96, 4.78, 8.73], [-3.31, 3.82, 10.38], [-4.96, 4.78, 13.66], [-3.31, 3.82, 15.32], [-4.96, 4.78, 16.98], [-3.31, 3.82, 20.22], [-4.96, 4.78, 21.88], [-3.31, 3.82, 23.54], [-4.98, 4.77, 26.8], [-3.34, 3.86, 28.48], [-5.0, 4.77, 30.15], [-8.27, 0.96, 7.07], [-9.93, 1.91, 8.73], [-8.27, 0.95, 10.38], [0.0, 1.91, 13.66], [-8.27, 0.96, 15.32], [0.0, 1.91, 16.98], [-8.27, 0.96, 20.22], [0.0, 1.91, 21.88], [-8.27, 0.96, 23.54], [-0.0, 1.9, 26.81], [-8.3, 0.93, 28.48], [-9.91, 1.9, 30.15], [-9.93, 3.82, 7.07], [-1.65, 4.78, 8.73], [-9.93, 3.82, 10.38], [-1.66, 4.78, 13.66], [0.0, 3.82, 15.32], [-1.66, 4.78, 16.98], [0.0, 3.82, 20.22], [-1.66, 4.78, 21.88], [0.0, 3.82, 23.54], [-1.66, 4.77, 26.83], [-9.92, 3.8, 28.48], [-1.64, 4.77, 30.1], [-5.0, 4.76, 50.53], [-1.6, 4.75, 50.15], [-6.79, 1.89, 50.05], [-0.87, 0.53, 49.46], [-3.48, 4.75, 49.75], [-0.86, 3.25, 49.46], [-5.76, 3.43, 49.75], [-8.46, 1.89, 49.42], [-5.75, 0.35, 49.77], [-8.31, 4.76, 49.43], [-3.38, 1.89, 49.43], [-4.12, 0.54, 48.45], [-6.81, 4.75, 48.43], [-4.12, 3.25, 48.45], [-9.21, 3.31, 48.57], [-1.66, 1.89, 48.6], [-9.21, 0.46, 48.57], [-5.02, 4.76, 47.67], [-0.09, 1.89, 47.49], [-2.68, 3.19, 47.32], [-9.76, 4.76, 47.34], [-2.68, 0.59, 47.33], [-7.54, 0.29, 47.33], [-4.89, 1.89, 47.39], [-7.54, 3.49, 47.33], [-1.66, 4.76, 46.77], [-6.72, 1.89, 46.72], [-8.34, 4.76, 46.16], [-3.34, 1.89, 46.14], [-5.02, 4.76, 45.64], [-0.05, 1.89, 45.59], [-4.1, 0.61, 44.92], [-6.86, 4.76, 44.92], [-4.1, 3.17, 44.92], [-9.06, 3.48, 44.92], [-1.89, 1.89, 44.92], [-9.06, 0.3, 44.92], [-1.71, 4.76, 44.8], [-6.67, 1.89, 44.8], [-7.5, 0.46, 43.82], [-0.05, 4.76, 43.82], [-7.5, 3.32, 43.82], [-2.54, 3.32, 43.82], [-5.02, 1.89, 43.82], [-2.53, 0.46, 43.82], [-8.33, 4.76, 42.84], [-3.36, 1.89, 42.84], [-5.94, 3.17, 42.72], [-3.18, 4.76, 42.72], [-5.93, 0.61, 42.72], [-0.97, 0.3, 42.72], [-8.14, 1.89, 42.72], [-0.97, 3.48, 42.72], [-5.02, 4.76, 42.09], [-0.05, 1.89, 42.09], [-1.71, 4.76, 41.5], [-6.67, 1.89, 41.5], [-8.33, 4.76, 40.91], [-3.36, 1.89, 40.91], [-7.41, 0.61, 40.27], [-0.24, 4.76, 40.27], [-7.41, 3.17, 40.27], [-2.44, 3.48, 40.27], [-5.2, 1.89, 40.27], [-2.44, 0.3, 40.27], [-5.02, 4.76, 40.15], [-0.05, 1.89, 40.15], [-0.88, 0.46, 39.17], [-3.36, 4.76, 39.18], [-0.88, 3.32, 39.18], [-5.85, 3.32, 39.17], [-8.33, 1.89, 39.18], [-5.84, 0.46, 39.18], [-1.71, 4.76, 38.2], [-6.67, 1.89, 38.2], [-9.25, 3.17, 38.08], [-6.49, 4.76, 38.08], [-9.24, 0.61, 38.08], [-4.28, 0.3, 38.08], [-1.52, 1.89, 38.08], [-4.28, 3.48, 38.08], [-8.33, 4.76, 37.38], [-3.36, 1.89, 37.37], [-5.04, 4.76, 36.85], [-0.04, 1.89, 36.83], [-1.66, 4.75, 36.27], [-6.72, 1.89, 36.22], [-0.83, 0.62, 35.67], [-3.5, 4.76, 35.63], [-0.83, 3.15, 35.67], [-5.71, 3.46, 35.67], [-8.55, 1.89, 35.64], [-5.71, 0.32, 35.67], [-8.3, 4.75, 35.49], [-3.36, 1.89, 35.38], [-4.24, 0.39, 34.56], [-6.72, 4.75, 34.39], [-4.24, 3.39, 34.56], [-9.11, 3.33, 34.41], [-1.59, 1.89, 34.57], [-9.11, 0.44, 34.41], [-4.99, 4.75, 33.58], [-0.08, 1.89, 33.56], [-2.62, 3.21, 33.32], [-9.87, 4.75, 33.55], [-2.63, 0.57, 33.31], [-7.53, 0.37, 33.51], [-4.87, 1.89, 33.32], [-7.53, 3.4, 33.51], [-1.62, 4.76, 32.88], [-6.74, 1.89, 32.87], [-3.36, 1.89, 32.49]], "relaxed_positions_A": [[-4.96, 0.96, 7.07], [-6.62, 1.91, 8.73], [-4.96, 0.95, 10.38], [-6.62, 1.91, 13.66], [-4.96, 0.96, 15.32], [-6.62, 1.91, 16.98], [-4.96, 0.96, 20.22], [-6.62, 1.91, 21.88], [-4.96, 0.96, 23.54], [-6.66, 1.9, 26.85], [-5.0, 0.91, 28.48], [-6.65, 1.9, 30.12], [-6.62, 3.82, 7.07], [-8.27, 4.78, 8.73], [-6.62, 3.82, 10.38], [-8.27, 4.78, 13.66], [-6.62, 3.82, 15.32], [-8.27, 4.78, 16.98], [-6.62, 3.82, 20.22], [-8.27, 4.78, 21.88], [-6.62, 3.82, 23.54], [-8.29, 4.76, 26.85], [-6.63, 3.84, 28.51], [-8.28, 4.76, 30.22], [-1.65, 0.96, 7.07], [-3.31, 1.91, 8.73], [-1.65, 0.95, 10.38], [-3.31, 1.91, 13.66], [-1.66, 0.96, 15.32], [-3.31, 1.91, 16.98], [-1.66, 0.96, 20.22], [-3.31, 1.91, 21.88], [-1.66, 0.96, 23.54], [-3.32, 1.9, 26.85], [-1.61, 0.95, 28.49], [-3.32, 1.91, 30.05], [-3.31, 3.82, 7.07], [-4.96, 4.78, 8.73], [-3.31, 3.82, 10.38], [-4.96, 4.78, 13.66], [-3.31, 3.82, 15.32], [-4.96, 4.78, 16.98], [-3.31, 3.82, 20.22], [-4.96, 4.78, 21.88], [-3.31, 3.82, 23.54], [-4.99, 4.77, 26.81], [-3.34, 3.86, 28.48], [-4.99, 4.77, 30.19], [-8.27, 0.96, 7.07], [-9.93, 1.91, 8.73], [-8.27, 0.95, 10.38], [0.0, 1.91, 13.66], [-8.27, 0.96, 15.32], [0.0, 1.91, 16.98], [-8.27, 0.96, 20.22], [0.0, 1.91, 21.88], [-8.27, 0.96, 23.54], [0.01, 1.9, 26.83], [-8.32, 0.93, 28.52], [-9.93, 1.9, 30.22], [-9.93, 3.82, 7.07], [-1.65, 4.78, 8.73], [-9.93, 3.82, 10.38], [-1.66, 4.78, 13.66], [0.0, 3.82, 15.32], [-1.66, 4.78, 16.98], [0.0, 3.82, 20.22], [-1.66, 4.78, 21.88], [0.0, 3.82, 23.54], [-1.64, 4.77, 26.85], [-9.91, 3.79, 28.52], [-1.65, 4.77, 30.13], [-5.0, 4.76, 50.47], [-1.6, 4.75, 50.1], [-6.79, 1.89, 50.0], [-0.86, 0.53, 49.4], [-3.48, 4.76, 49.69], [-0.86, 3.25, 49.4], [-5.75, 3.43, 49.7], [-8.46, 1.89, 49.37], [-5.75, 0.36, 49.71], [-8.31, 4.76, 49.38], [-3.38, 1.89, 49.37], [-4.12, 0.54, 48.4], [-6.81, 4.76, 48.37], [-4.12, 3.25, 48.4], [-9.21, 3.31, 48.51], [-1.66, 1.89, 48.54], [-9.21, 0.46, 48.51], [-5.02, 4.76, 47.62], [-0.09, 1.89, 47.43], [-2.68, 3.19, 47.27], [-9.76, 4.76, 47.29], [-2.68, 0.59, 47.27], [-7.54, 0.29, 47.28], [-4.89, 1.89, 47.34], [-7.54, 3.49, 47.28], [-1.66, 4.76, 46.72], [-6.72, 1.89, 46.66], [-8.34, 4.76, 46.11], [-3.34, 1.89, 46.08], [-5.02, 4.76, 45.58], [-0.05, 1.89, 45.54], [-4.1, 0.61, 44.87], [-6.85, 4.76, 44.87], [-4.1, 3.17, 44.86], [-9.06, 3.48, 44.87], [-1.89, 1.89, 44.87], [-9.06, 0.3, 44.86], [-1.7, 4.76, 44.75], [-6.67, 1.89, 44.75], [-7.5, 0.46, 43.77], [-0.05, 4.76, 43.77], [-7.5, 3.32, 43.77], [-2.53, 3.32, 43.77], [-5.02, 1.89, 43.77], [-2.53, 0.46, 43.77], [-8.33, 4.76, 42.79], [-3.36, 1.89, 42.79], [-5.94, 3.17, 42.67], [-3.18, 4.76, 42.67], [-5.93, 0.61, 42.67], [-0.97, 0.3, 42.67], [-8.14, 1.89, 42.67], [-0.97, 3.48, 42.67], [-5.02, 4.76, 42.03], [-0.05, 1.89, 42.03], [-1.71, 4.76, 41.44], [-6.67, 1.89, 41.44], [-8.33, 4.76, 40.85], [-3.36, 1.89, 40.85], [-7.41, 0.61, 40.22], [-0.23, 4.76, 40.22], [-7.41, 3.17, 40.22], [-2.44, 3.48, 40.22], [-5.2, 1.89, 40.22], [-2.44, 0.3, 40.22], [-5.01, 4.76, 40.1], [-0.05, 1.89, 40.1], [-0.88, 0.46, 39.12], [-3.36, 4.76, 39.12], [-0.88, 3.32, 39.12], [-5.84, 3.32, 39.12], [-8.33, 1.89, 39.12], [-5.84, 0.46, 39.12], [-1.71, 4.76, 38.14], [-6.67, 1.89, 38.14], [-9.25, 3.17, 38.02], [-6.49, 4.76, 38.02], [-9.24, 0.61, 38.02], [-4.28, 0.3, 38.02], [-1.52, 1.89, 38.02], [-4.28, 3.48, 38.02], [-8.33, 4.76, 37.36], [-3.36, 1.89, 37.35], [-5.04, 4.76, 36.82], [-0.03, 1.89, 36.79], [-1.66, 4.76, 36.24], [-6.72, 1.89, 36.2], [-0.81, 0.61, 35.58], [-3.49, 4.76, 35.57], [-0.81, 3.17, 35.58], [-5.73, 3.47, 35.59], [-8.54, 1.89, 35.56], [-5.73, 0.31, 35.59], [-8.31, 4.76, 35.43], [-3.36, 1.89, 35.34], [-4.24, 0.39, 34.52], [-6.71, 4.76, 34.35], [-4.24, 3.39, 34.52], [-9.12, 3.34, 34.36], [-1.59, 1.89, 34.53], [-9.12, 0.44, 34.36], [-4.98, 4.76, 33.51], [-0.09, 1.89, 33.48], [-2.62, 3.2, 33.28], [-9.85, 4.76, 33.46], [-2.63, 0.58, 33.28], [-7.53, 0.36, 33.43], [-4.87, 1.89, 33.28], [-7.53, 3.42, 33.43], [-1.64, 4.76, 32.92], [-6.73, 1.89, 32.88], [-3.36, 1.89, 32.48]], "largest_force_eV_per_A": 0.019}, "notes_on_the_results": {"warnings": ["The slab of MgAl₂O₄ carries a field, by which its levels are put 0.15 eV lower at the interface than in its middle. The values are less sure for that.", "Alone, the slab of MgAl₂O₄ has states deep in its gap, as a face that isn't fully reconstructed does. Its bare levels, the dipole and the work may therefore be far from a real surface's, and so may the line-up where the crystals hardly bond."]}, "run_times": ["structure search with the learned potential PET-MAD and D3 (184 atoms): 515 s on 16 vCPUs (AMD EPYC).", "r²SCAN+rVV10 potentials and edges of a bulk crystal in our DFT code, 2 runs (6 to 14 atoms): 4 to 5 s each on 16 vCPUs (AMD EPYC).", "HSE06 band edges of a bulk crystal in our DFT code, 2 runs (6 to 14 atoms): 9 to 11 s each on 16 vCPUs (AMD EPYC, Intel Xeon).", "r²SCAN+rVV10 relaxation of a slab in our DFT code, 3 runs (72 to 184 atoms): 94 to 822 s each on 16 vCPUs (AMD EPYC).", "r²SCAN+rVV10 single point of a slab in our DFT code, 3 runs (72 to 184 atoms): 33 to 368 s each on 16 vCPUs (AMD EPYC)."]}